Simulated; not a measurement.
{"property": "nucleation of a metal on a surface: a small cluster, flat against heaped", "metal": "Nb", "atoms": 6, "substrate": "Pt(111)", "series": ["Nb clusters on Pt(111), by the number of atoms", "Clusters of 6 atoms on Pt(111), by the metal", "Clusters of 6 Nb atoms, by the substrate"], "slab": "The slab was cut from the bulk crystal, and its lowest 32 atoms are held. Its cell has 64 atoms.", "method": "Plane-wave PAW DFT, with a dipole correction, a 3×3 k-mesh and 0.15 eV of Gaussian smearing, from which the energies are extrapolated to none. r²SCAN+rVV10 (cutoff 570 eV) chose the structures. RPBE (420 eV) and PBEsol (420 eV) relaxed those again wherever they give a value, with no wider search. Each of these has its own lattice constant. In the DFT code each final energy had a search for lower electronic states with collinear spins, which doesn't try every magnetic order. There is no spin–orbit, zero-point or thermal term, and no vibrations were calculated. The free atom is in each method's lowest state, which needn't be the real atom's.", "search": "The learned potentials PET-MAD-S v1.6.0 and PET-OMat-S v1.0.0 (with D3) relaxed 200 random, grown and altered starts, and any that split or came within 4.3 Å of its periodic image was dropped. r²SCAN+rVV10 at 450 eV on a 2×2 k-mesh shifted off Γ began to relax 18 of their low structures, and went on with 7, of which 2 had the full settings. A potential also chose some of the relaxations' steps, but every structure here ends on DFT's own forces (at most 0.06 eV/Å, or 0.08 in the other relaxed methods).", "definitions": "A cluster is heaped if an atom sits on top of others, or stands over 1.2 Å above one and clearly further from the slab, so an upright one counts. Any other is called flat, and can be tilted, puckered or even three-dimensional. Either may be a saddle. One under which a bond of the slab has parted counts apart, as reacted. Reactions, alloying and defects weren't searched for. But for their difference, the energies are of the lower of flat and heaped, and a positive binding is a gain.", "known_errors": "This method missed our own marks against measurements. In r²SCAN+rVV10, dimers' binding on metals had a median error of 47% (0.09 eV; always guessing the measured median gives 34%), too strong in 6 of 14, with the right sign in 10 of 11 changes over 0.1 eV. Lone atoms' binding, nearly all on metals, had a median error of 26% (0.53 eV; always guessing the measured median gives 15%), too strong in 21 of 26, with the right sign in 48 of 62 changes over 0.1 eV. Whether the flat cluster of six is the lower gave the observed wetting in 50 of 59 pairs, and wrongly said 'wets' in 9 and 'does not wet' in 0, while guessing that metals alone are wetted gets 50. No nitride, silica or passivated face was among these. A search of twice the effort from another seed, on 25 random pairs of this sort, ended over 0.1 eV lower for 8 of 129 structures and as much higher for 1 (by at most 1.2 eV, or 11% of that one's binding against free atoms). It found 6 forms that the first hadn't, and missed 3. With a denser mesh (and a metal one layer thicker) or a wider sheet, the binding per atom of 12 clusters of four against free atoms moved by at most 0.09 eV (2%). Heaped less flat moved by at most 0.11 eV (10% of its mean size), but for one case whose new search missed the lowest heap, by 2.0 eV.", "doubts": ["Some of these results are doubtful; see the notes after them."], "energies_eV": {"heaped less flat, for the whole cluster (positive if flat is lower)": {"r²SCAN+rVV10": 0.62, "RPBE": 0.44, "PBEsol": 0.54}, "binding per atom, against lone adatoms": {"r²SCAN+rVV10": -0.48, "RPBE": -0.49, "PBEsol": -0.32}, "binding of the last atom, against a lone adatom": {"r²SCAN+rVV10": -0.59, "RPBE": -0.59, "PBEsol": -0.38}, "energy per atom over the bulk metal": {"r²SCAN+rVV10": 0.24, "RPBE": 0.35, "PBEsol": 0.39}, "binding per atom, against free atoms": {"r²SCAN+rVV10": 6.52, "RPBE": 6.04, "PBEsol": 7.31}, "binding against two clusters, of 4 and 2 atoms": {"r²SCAN+rVV10": -0.06, "RPBE": -0.18, "PBEsol": 0.13}, "binding against two clusters, of 3 and 3 atoms": {"r²SCAN+rVV10": 0.01, "RPBE": -0.02, "PBEsol": 0.24}}, "agreement_on_the_sign": {"heaped less flat, for the whole cluster (positive if flat is lower)": "all 3 methods agree", "binding per atom, against lone adatoms": "all 3 methods agree"}, "structures_in_r²SCAN+rVV10": {"surface_cell_ang": [[11.1, 0.0], [5.55, 9.62]], "flat": {"shape": "planar", "raised_atoms": 0, "distances_between_neighbours_ang": [2.58, 2.63, 2.69, 2.78, 2.83, 2.84, 2.9, 2.92, 3.0], "each_atom's_nearest_in_the_slab_ang": ["Pt 2.64, Pt 2.65, Pt 2.66", "Pt 2.60, Pt 2.62, Pt 2.76", "Pt 2.54, Pt 2.66, Pt 2.69", "Pt 2.67, Pt 2.69, Pt 2.69", "Pt 2.51, Pt 2.57, Pt 2.59", "Pt 2.43, Pt 2.51, Pt 2.66"], "heights_over_the_clean_slab's_highest_atom_but_H_ang": [2.19, 2.19, 2.1, 2.2, 1.98, 1.98], "largest_move_of_a_slab_atom_but_H_ang": 0.2, "bader_charge_e": 4.34, "atoms'_Hirshfeld_moments_muB": [0.6, 0.7, 0.1, -0.2, 0.2, 0.3], "moment_of_the_cell_muB": 3.5, "work_function_eV": 3.77, "binding_within_the_cluster_lifted_off_and_frozen_eV": 15.22, "binding_of_that_frozen_cluster_to_the_slab_eV": 23.91, "distance_to_its_periodic_image_ang": 4.4, "atoms_from_its_middle_ang": ["Nb -0.72 1.23 0.08", "Nb 2.20 1.06 0.08", "Nb 0.65 -1.24 -0.01", "Nb -2.18 -1.03 0.09", "Nb -3.61 1.10 -0.12", "Nb 3.65 -1.12 -0.13"], "nearest_slab_atoms_ang": ["Pt 4.94 -0.19 -1.97", "Pt 3.42 -2.82 -1.95", "Pt -3.51 -0.40 -2.13", "Pt 0.63 -2.82 -2.00", "Pt -4.94 2.21 -2.02", "Pt -2.13 2.17 -1.97", "Pt 3.45 2.15 -1.92", "Pt 2.06 -0.34 -2.12", "Pt 0.69 2.15 -1.96", "Pt -0.74 -0.31 -2.07", "Pt -2.13 -2.80 -1.94"]}, "heaped": {"shape": "three-dimensional", "raised_atoms": 1, "distances_between_neighbours_ang": [2.49, 2.66, 2.66, 2.77, 2.8, 2.8, 2.94, 2.94, 3.0, 3.01], "each_atom's_nearest_in_the_slab_ang": ["Pt 2.55, Pt 2.67, Pt 2.67", "Pt 2.47, Pt 2.57, Pt 2.60", "Pt 2.47, Pt 2.64, Pt 2.66", "Pt 3.08", "Pt 2.47, Pt 2.57, Pt 2.60", "Pt 2.47, Pt 2.64, Pt 2.66"], "heights_over_the_clean_slab's_highest_atom_but_H_ang": [2.09, 2.0, 2.08, 3.05, 2.0, 2.08], "largest_move_of_a_slab_atom_but_H_ang": 0.22, "bader_charge_e": 4.11, "atoms'_Hirshfeld_moments_muB": [0.1, 0.1, 0.4, 0.0, 0.1, 0.4], "moment_of_the_cell_muB": 1.8, "work_function_eV": 3.65, "binding_within_the_cluster_lifted_off_and_frozen_eV": 16.43, "binding_of_that_frozen_cluster_to_the_slab_eV": 22.08, "distance_to_its_periodic_image_ang": 6.1, "atoms_from_its_middle_ang": ["Nb 2.04 -1.18 -0.13", "Nb -0.56 -2.55 -0.22", "Nb -2.42 -0.20 -0.13", "Nb 0.05 -0.03 0.83", "Nb 1.93 1.76 -0.22", "Nb -1.04 2.20 -0.13"], "nearest_slab_atoms_ang": ["Pt -3.70 0.51 -2.12", "Pt -2.29 2.95 -2.12", "Pt 2.04 0.41 -2.28", "Pt 0.67 -1.97 -2.28", "Pt 3.45 -1.99 -2.09", "Pt 3.38 2.90 -2.00", "Pt -0.82 -4.38 -2.00", "Pt 0.59 2.94 -2.10", "Pt -2.25 -1.98 -2.10", "Pt -0.78 0.45 -2.10"]}}, "lone_adatom": {"binding_against_the_free_atom_eV": {"r²SCAN+rVV10": 7.01, "RPBE": 6.52, "PBEsol": 7.63}, "in_r²SCAN+rVV10": {"each_atom's_nearest_in_the_slab_ang": ["Pt 2.36, Pt 2.36, Pt 2.36"], "heights_over_the_clean_slab's_highest_atom_but_H_ang": [1.66], "largest_move_of_a_slab_atom_but_H_ang": 0.25, "bader_charge_e": 1.39, "atoms'_Hirshfeld_moments_muB": [0.0], "moment_of_the_cell_muB": 0.0, "work_function_eV": 4.59}}, "free_atom's_unpaired_electrons": {"r²SCAN+rVV10": 5.0, "RPBE": 5.0, "PBEsol": 5.0}, "bulk_metal_cohesive_energy_eV": {"r²SCAN+rVV10": 6.76, "RPBE": 6.39, "PBEsol": 7.7}, "clean_slab_in_r²SCAN+rVV10": {"work_function_eV": 5.83}, "other_runs": "Those of the lone adatom, the clean slab and the other references are in this pair's record of two atoms, and each smaller cluster's in its own.", "notes_on_the_results": {"doubts": ["The program questioned the state or energy of the lone adatom in r²SCAN+rVV10 (unconfirmed_nonmagnetic_state), the flat cluster of 5 in r²SCAN+rVV10 (unconfirmed_state), the heaped cluster of 5 in r²SCAN+rVV10 (reoriented_spins, unconfirmed_state), the flat cluster in r²SCAN+rVV10 (unconfirmed_state), the heaped cluster in r²SCAN+rVV10 (unconfirmed_state), the clean slab in r²SCAN+rVV10 (unconfirmed_nonmagnetic_state) and the free atom in PBEsol (fractionally_occupied_shell)."]}, "run_times": ["search for a cluster's structures on the learned potential PET-MAD-S v1.6.0 (70 atoms): 510 s on 8 vCPUs (AMD EPYC).", "search for a cluster's structures on the learned potential PET-OMat-S v1.0.0 (70 atoms): 199 s on 8 vCPUs (Intel Xeon).", "r²SCAN+rVV10 points of a first look at a cluster (first steps chosen on PET-MAD-S v1.6.0, corrected to them), in the DFT code, 10 runs (70 atoms): 19 to 37 s each on one H100.", "r²SCAN+rVV10 points of a first look at a cluster (first steps chosen on PET-OMat-S v1.0.0, corrected to them), in the DFT code, 8 runs (70 atoms): 16 to 33 s each on one H100.", "r²SCAN+rVV10 points that relax a cluster (first steps chosen on PET-OMat-S v1.0.0, corrected to them), in the DFT code, 2 runs (70 atoms): 21 to 25 s each on one H100.", "r²SCAN+rVV10 points that relax a cluster (first steps chosen on PET-MAD-S v1.6.0, corrected to them), in the DFT code, 2 runs (70 atoms): 28 to 43 s each on one H100.", "r²SCAN+rVV10 points that relax a cluster, with the search for lower states (first steps chosen on PET-OMat-S v1.0.0, corrected to them), in the DFT code, 2 runs (70 atoms): 187 to 284 s each on one H100.", "RPBE points that relax a cluster, with the search for lower states (first steps chosen on PET-OMat-S v1.0.0, corrected to them), in the DFT code, 2 runs (70 atoms): 46 to 74 s each on one H100.", "PBEsol points that relax a cluster, with the search for lower states (first steps chosen on PET-OMat-S v1.0.0, corrected to them), in the DFT code, 2 runs (70 atoms): 30 to 48 s each on one H100.", "r²SCAN+rVV10 single points of a cluster lifted off its slab, with the search for lower states, in the DFT code, 2 runs (6 atoms): 21 to 24 s each on one H100."]}